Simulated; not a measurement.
{"formula": "Hf5Mn4Ga", "space_group": "P4/mmm", "property": "magnetic ground state among collinear orders", "method": {"name": "r²SCAN", "program": "dft", "known_error": "On metals of V to Ni other than oxides and halides in our tests, it told rightly whether a magnet has a net moment or is an antiferromagnet in 82 of 96, made strong magnets' net moments 14% too large on average, and gave moments to 13 of 22 that have no magnetic order. Its competing phases and elements may have used any of our builds. Put on one zero, their energies agreed within 0.13 meV per atom in nine of ten, but about one magnetic run in fifty ended in another state."}, "notes": ["The moments are spins alone, and a site's is that within a sphere whose radius is about 0.4 of its atom's shortest bond.", "A label such as Hf2 counts that element's sites, in the structure's order.", "The values with spin–orbit coupling rest on a further run, with no atom moved and the spins started along c. All the others leave it out.", "Plain r²SCAN's moments in the antiferromagnetic metals that we tested were about right where the measured ones are large, but 1 to 2 μB too high where those are about 2 μB or less. Plain r²SCAN also gives moments, small or large, to many metals that have no magnetic order.", "r²SCAN's large moments on Mn made several metals' volumes over 5% too large in our tests."], "caution": "Some of these results are doubtful; see the notes after them.", "structure": {"cell": {"a": 3.216, "c": 16.252}, "sites": [["Hf", "1a", 0, 0, 0], ["Hf", "2g", 0, 0, 0.2087], ["Hf", "2g", 0, 0, 0.394], ["Mn", "2h", 0.5, 0.5, 0.1021], ["Mn", "2h", 0.5, 0.5, 0.3034], ["Ga", "1d", 0.5, 0.5, 0.5]], "relaxed_in": "r²SCAN", "starting_structure": "a guess, made by putting other elements into a known structure and scaling its cell"}, "values": {"magnetic_order": "antiferromagnetic", "kind_of_order_is_decided_in_this_method": true, "net_moment_μB_per_formula_unit": 0.0, "site_moments_μB": {"Hf2": [0.2, -0.2], "Mn1": [3.06, -3.06]}, "with_spin_orbit": {"sizes_of_spin_moments_μB": {"Hf": {"from": 0.0, "to": 0.2}, "Mn": {"from": 0.02, "to": 3.09}}}, "without_it_on_the_same_k_points": {"sizes_of_spin_moments_μB": {"Hf": {"from": 0.0, "to": 0.2}, "Mn": {"from": 0.03, "to": 3.07}}}, "list_of_orders": [{"order": "parallel spins", "energy_meV_per_magnetic_atom": 0}, {"order": "spins opposed in none of the Mn1–Mn1 pairs at 3.04 Å, none at 3.25 Å and all at 12.85 Å", "energy_meV_per_magnetic_atom": 1.5}, {"order": "spins opposed in none of the Mn1–Mn1 pairs at 3.04 Å, half at 3.25 Å and none at 12.85 Å", "energy_meV_per_magnetic_atom": 21}, {"order": "the ground state's order (spins opposed in all of the Mn1–Mn1 pairs at 3.04 Å, none at 3.25 Å and all at 12.85 Å)", "energy_meV_per_magnetic_atom": 21}]}, "ground_state": {"method": "r²SCAN", "program": "dft", "energy_above_hull_meV_per_atom": 133}, "notes_on_the_results": {"notes": ["By their coarse meshes of k-points, the list's energies can be several meV off.", "Spins are parallel out to 3.22 Å, and opposed in all of the Mn1–Mn1 pairs at 3.32 Å and in none at 4.55 Å. The spins form alternating (001) layers, 3.3 to 12.9 Å apart.", "This is the lowest state found from 21 collinear starts. The list's distances and energies, per magnetic atom, are from rougher runs with fewer k-points, on the structure relaxed from parallel spins. With the two compared states relaxed and with the full k-points, this state lies 22 meV per magnetic atom below parallel spins. The list leaves out further states, from +35 up. The atoms that count as magnetic here are half of the Mn.", "This order ends lower than in the list, after a relaxation that strains the crystal by up to 2.3% and shifts atoms by up to 0.10 Å."]}}